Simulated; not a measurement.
{"formula": "NaLa(SeO4)2", "space_group": "P-1", "property": "orbital make-up of the electronic states", "method": {"name": "r²SCAN, with Löwdin's projections of the states", "program": "our DFT code", "known_error": "In our tests on 61 crystals, our DFT code and VASP agreed within 0.05 eV on a centre and 1 point on a share nine times in ten, but another choice of orbitals often changes a share by 10 to 60% of itself, and typically moves a centre by 0.1 eV, or by 0.3 for an early metal's d and 0.7 for a metal's p."}, "notes": ["Our DFT code projects the states on free atoms' orbitals, made orthogonal by Löwdin's method, and our own script averages over energy, so counts and shares are approximate.", "A shell's centre is the mean energy of the middle 80% of its filled states, over all its element's atoms, and its marks are the means around their 10% and 90% points. Its count includes its share of the bonds, so a formally empty shell has one too.", "What a shell has below the lowest energy that is counted, as in the 2s bands of N, O and F, is left out, so its count can be short.", "Energies are from the valence-band top, and states are counted down to −12 eV. A shell may have gaps between its marks, so its centre is a mean and needn't be a level. Weight in a distant band can pull a mark far out, and the centre too.", "The shares of the highest filled and the lowest empty state are means over any states that are degenerate with them. Those within 0.3 eV can differ, since a flatter band nearby can outweigh that state.", "The d shell of La is wide enough to take in part of the neighbours' states, so its weight in the filled states can be too high.", "The f shell of La is empty in the free atom, so its count is mixed in from other states, and its weight in the filled states depends much on the projection.", "r²SCAN puts the empty f levels of La too low, so their share of the lowest empty states can be too high.", "These states are calculated without spin–orbit coupling, which would split Se 4p.", "The remaining notes are on the crystal's structure and ground state.", "The gap in r²SCAN is typically 20 to 30% too narrow, by our tests."], "caution": "Some of these results are doubtful; see the notes after them.", "structure": {"cell": {"a": 6.675, "b": 7.19, "c": 7.44, "alpha": 81.03, "beta": 82.52, "gamma": 89.58}, "sites": [["Na", "2i", 0.0709, 0.1912, 0.2159], ["La", "2i", 0.3562, 0.6945, 0.3012], ["Se", "2i", 0.1331, 0.3146, 0.7176], ["Se", "2i", 0.4275, 0.7858, 0.7886], ["O", "2i", 0.0042, 0.8536, 0.3362], ["O", "2i", 0.0308, 0.5154, 0.2617], ["O", "2i", 0.2518, 0.2457, 0.8949], ["O", "2i", 0.2735, 0.7977, 0.9777], ["O", "2i", 0.2882, 0.7882, 0.6216], ["O", "2i", 0.3198, 0.3847, 0.5501], ["O", "2i", 0.4093, 0.0373, 0.2576], ["O", "2i", 0.4387, 0.4054, 0.1827]], "relaxed_in": "r²SCAN", "starting_structure": "a guess, made by putting other elements into another crystal's structure, and relaxing or resizing it with learned potentials"}, "values": {"filled_shells": {"La 5d": {"electrons_per_atom": 1.0, "centre_eV": -3.09, "lower_mark_eV": -6.5, "upper_mark_eV": -0.9}, "La 4f": {"electrons_per_atom": 0.2, "centre_eV": -1.91, "lower_mark_eV": -5.5, "upper_mark_eV": -0.4}, "Se 4p": {"electrons_per_atom": 1.4, "centre_eV": -5.18, "lower_mark_eV": -5.6, "upper_mark_eV": -4.0}, "O 2p": {"electrons_per_atom": 4.8, "centre_eV": -2.06, "lower_mark_eV": -5.5, "upper_mark_eV": -0.4}}, "shares_within_0.3_eV_of_the_valence_band_top_percent": {"O 2p": 98, "La 5d": 1, "the rest": 1}, "shares_within_0.3_eV_of_the_conduction_band_bottom_percent": {"O 2p": 32, "La 4f": 3, "La 5d": 1, "the rest": 63}, "shares_of_the_highest_filled_state_percent": {"O 2p": 99, "the rest": 1}, "shares_of_the_lowest_empty_state_percent": {"O 2p": 29, "La 4f": 1, "La 5d": 1, "the rest": 69}}, "ground_state": {"method": "r²SCAN", "program": "our DFT code", "energy_above_hull_meV_per_atom": 6, "magnetic_order": "none"}, "notes_on_the_results": {"notes": ["The rest of the states lies in shells that aren't named, such as most elements' outer s, or in no orbital, as between the atoms. At the conduction-band bottom it is so large that the named shells are a poor description. Most metals' empty p shells aren't projected on, so their neighbours' counts and shares take in part of that weight.", "The remaining notes are on the crystal's structure and ground state.", "The crystal lies 6 meV per atom above another structure of this formula, one built by analogy with a form of NaLaS₂O₈, in space group P-1 too but with its atoms arranged differently."]}, "run_times": {"this_property": ["Our DFT code, r²SCAN single point with density of states (24 atoms, 4×4×4 k-mesh, 576-point k-mesh for the density of states): 68 s on 16 vCPUs (AMD EPYC)."]}}